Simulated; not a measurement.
{"formula": "SrGaPO", "space_group": "P6_3mc", "property": "infrared spectrum", "method": {"name": "r²SCAN, from the harmonic vibrations at Γ and the Born charges", "program": "dft", "known_error": "In our tests of r²SCAN on 200 measured infrared and Raman lines of 41 crystals, half of the frequencies were within 1.6% and nine in ten within 7%, soft ones worst, but no intensity was compared with a measurement."}, "notes": ["By symmetry, the optical modes are 4E2, seen in Raman spectra alone; 3A1 + 3E1, seen in both Raman and infrared spectra; and 4B1, seen in neither.", "Only a few kinds of bond are examined in naming a mode's motion, so it may also stretch others.", "The lines are at their harmonic, transverse frequencies. Stability away from Γ wasn't calculated. Intensities are areas, averaged over directions and for a mole of the formula as it's written. A relative one has the largest as 100, and is null where symmetry forbids the line. Brackets give the direction of the field that is absorbed. Only the main shares of the kinetic energy are given.", "The remaining notes are on the crystal's structure and ground state.", "The gap in r²SCAN is typically 20 to 30% too narrow, by our tests."], "structure": {"cell": {"a": 3.932, "c": 11.705}, "sites": [["Sr", "2b", "1/3", "2/3", 0], ["Ga", "2a", 0, 0, 0.2289], ["P", "2b", "1/3", "2/3", 0.2979], ["O", "2a", 0, 0, 0.0703]], "relaxed_in": "r²SCAN", "starting_structure": "a guess, made by putting other elements into another crystal's structure, and relaxing or resizing it with learned potentials"}, "values": {"infrared_active_lines": 6, "strongest_line_cm-1": 306, "its_intensity_km_per_mol": 1036, "total_intensity_km_per_mol": 2309, "highest_polar_longitudinal_frequency_cm-1": 656, "lines": [{"frequency_cm-1": 65, "symmetry": "E2", "relative_intensity": null, "raman_active": true, "kinetic_energy": "Sr 49%, Ga 33%"}, {"frequency_cm-1": 92, "symmetry": "E2", "relative_intensity": null, "raman_active": true, "kinetic_energy": "Sr 42%, Ga 39%, P 17%"}, {"frequency_cm-1": 110, "symmetry": "E1 (⊥ c)", "relative_intensity": 0, "raman_active": true, "kinetic_energy": "Sr 47%, Ga 37%"}, {"frequency_cm-1": 114, "symmetry": "B1", "relative_intensity": null, "raman_active": false, "kinetic_energy": "Ga 45%, Sr 37%"}, {"frequency_cm-1": 158, "symmetry": "B1", "relative_intensity": null, "raman_active": false, "kinetic_energy": "Sr 59%, Ga 21%, P 19%"}, {"frequency_cm-1": 160, "symmetry": "A1 (∥ c)", "relative_intensity": 16, "raman_active": true, "kinetic_energy": "Sr 56%, Ga 21%, P 18%"}, {"frequency_cm-1": 286, "symmetry": "A1 (∥ c)", "relative_intensity": 4, "raman_active": true, "kinetic_energy": "P 66%, Ga 32%"}, {"frequency_cm-1": 300, "symmetry": "B1", "relative_intensity": null, "raman_active": false, "kinetic_energy": "P 72%, Ga 21%"}, {"frequency_cm-1": 306, "symmetry": "E1 (⊥ c)", "relative_intensity": 100, "raman_active": true, "kinetic_energy": "P 68%, Ga 28%", "motion": "stretches Ga–P"}, {"frequency_cm-1": 307, "symmetry": "E2", "relative_intensity": null, "raman_active": true, "kinetic_energy": "P 72%, Ga 27%", "motion": "stretches Ga–P"}, {"frequency_cm-1": 342, "symmetry": "E1 (⊥ c)", "relative_intensity": 44, "raman_active": true, "kinetic_energy": "O 87%", "motion": "turns GaO groups"}, {"frequency_cm-1": 344, "symmetry": "E2", "relative_intensity": null, "raman_active": true, "kinetic_energy": "O 90%", "motion": "turns GaO groups"}, {"frequency_cm-1": 582, "symmetry": "A1 (∥ c)", "relative_intensity": 58, "raman_active": true, "kinetic_energy": "O 86%", "motion": "stretches Ga–O"}, {"frequency_cm-1": 656, "symmetry": "B1", "relative_intensity": null, "raman_active": false, "kinetic_energy": "O 87%", "motion": "stretches Ga–O"}]}, "ground_state": {"method": "r²SCAN", "program": "dft", "energy_above_hull_meV_per_atom": 0, "magnetic_order": "none"}, "notes_on_the_results": {"notes": ["The Born charges, as means over directions and each element's atoms, are 2.54 for Sr, 2.47 for Ga, −2.46 for P and −2.54 for O. A line's dipole needn't follow from the mean Born charges, since their principal values run from 1.84 to 2.78 for Ga and from −2.95 to −1.50 for P."]}, "run_times": {"this_property": ["r²SCAN DFPT Γ-point phonons, permittivity and Born charges with their ground state (8 atoms, 147 k-points, 484-point k-mesh for the density and further k-points of its own for the field's response): 57 s on 16 vCPUs (AMD EPYC)."]}}